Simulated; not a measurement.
{"property": "segregation of a dopant, solute or vacancy to a planar fault", "host": "Ir", "host_structure": "fcc", "fault": "intrinsic stacking fault on (1 1 1)", "guest": "interstitial He", "series": ["Interstitials at the intrinsic stacking fault on (1 1 1) in fcc Ir"], "definition": "A segregation energy is that of the cell with the guest at a site, less that with it at the reference, 10.5 Å from the fault's middle. A negative one means that the fault binds the guest.", "method": "r²SCAN, with plane waves and PAW, in a fixed periodic cell of 132 sites, in which the faults lie 24 Å apart and the guest 9.4 Å from its images. The learned potential PET-MAD, which knows no charge, relaxed 11 starts, in the empty spheres near the fault and far from it. r²SCAN relaxed every atom from 5 starts, among them the potential's lowest forms, keeping each start's symmetry. The plane waves faded out smoothly about a cutoff of 570 eV, with Gaussian smearing of 0.2 eV, and energies are taken to zero width. It was relaxed on 4×4×1 k-points, and its energy is on 7×7×2. The DFT code's search for lower electronic states ran on each final structure, on the coarser mesh, and included magnetic ones. PBEsol and RPBE repeated the main sites as single points on r²SCAN's structures, at 330 and 330 eV. The structures were scaled by 0.996 for PBEsol and 1.011 for RPBE, which brings the pure host to that functional's own volume. There is no spin–orbit coupling, and no vibration or temperature. Neighbours are listed out to 3.32 Å, or to 1.22 times the nearest one's distance if that is more.", "known_errors": "These segregation energies haven't been checked against measurements. Wider or longer cells, or denser k-meshes, moved the energies of ten substitutional solutes in nonmagnetic elemental metals by 0.005 eV (5%) on average, and at most by 0.02. Larger cells weren't tried in compounds. A search with three times the starts and no symmetry changed one of 13 cases drawn at random, none of them an interstitial, by over 0.01 eV. That was Ni in TiN, by 0.06, which can leave its site in several directions. A metal's expansion is an estimate, corrected by the finer mesh's stress and a guessed stiffness, and can differ by 0.05 Å from its relaxed structure's.", "segregation_energy_on_the_lowest_site_found_in_the_fault's_own_layers_eV": {"r2SCAN": -0.307, "PBEsol": -0.239, "RPBE": -0.247}, "agreement": "The methods agree on the sign. They span 0.068, or 26% of their mean size.", "sites": [{"height_ang": -0.03, "segregation_energy_eV": {"r2SCAN": -0.255}, "r2SCAN": {"neighbours_ang": "1 Ir at 1.723, 2 Ir at 2.001, 2 Ir at 2.342, 1 Ir at 2.509, 1 Ir at 2.711, 2 Ir at 3.049", "bader_charge_e": -0.1, "segregation_on_the_coarser_mesh_eV": -0.259}}, {"height_ang": 1.05, "segregation_energy_eV": {"r2SCAN": -0.307, "PBEsol": -0.239, "RPBE": -0.247}, "r2SCAN": {"neighbours_ang": "3 Ir at 1.832, 3 Ir at 2.677, 3 Ir at 2.769, 3 Ir at 3.148", "bader_charge_e": -0.09, "segregation_on_the_coarser_mesh_eV": -0.313}}, {"height_ang": 2.12, "segregation_energy_eV": {"r2SCAN": -0.148}, "r2SCAN": {"neighbours_ang": "1 Ir at 1.688, 2 Ir at 2.023, 2 Ir at 2.320, 1 Ir at 2.563, 1 Ir at 2.718, 2 Ir at 3.007", "bader_charge_e": -0.1, "segregation_on_the_coarser_mesh_eV": -0.172}}, {"height_ang": 3.78, "segregation_energy_eV": {"r2SCAN": -0.001}, "r2SCAN": {"neighbours_ang": "3 Ir at 1.867, 3 Ir at 2.422, 1 Ir at 2.629, 3 Ir at 3.156", "bader_charge_e": -0.11, "segregation_on_the_coarser_mesh_eV": -0.008}}, {"height_ang": -10.47, "role": "the reference", "stands_at_eV": 0.0, "r2SCAN": {"neighbours_ang": "2 Ir at 1.757, 1 Ir at 2.159, 1 Ir at 2.245, 2 Ir at 2.516, 1 Ir at 2.714, 1 Ir at 2.785", "bader_charge_e": -0.1}}], "relaxation_volume_at_the_reference_from_the_cell's_pressure_r2SCAN_ang3": 7.6, "clean_fault_r2SCAN": {"energy_mJ_per_m2": 437, "expansion_along_the_normal_ang": 0.01, "volume_for_each_site_ang3": 14.22}, "perfect_crystal_r2SCAN": {"space_group": "Fm-3m (225)", "unstrained_cell_to_which_the_indices_refer": {"a_ang": 3.845, "b_ang": 3.845, "c_ang": 3.845, "alpha": 90.0, "beta": 90.0, "gamma": 90.0}, "bulk_modulus_at_fixed_shape_and_sites_GPa": 377}, "structures_r2SCAN": {"about": "The atoms are those nearest the guest, in Å from it, with z along the fault's normal.", "cell_ang": [[8.157, -4.709, 0.0], [0.0, 9.419, 0.0], [0.0, 0.0, 24.431]], "at_a_height_of_1.05_ang": ["He 0.000 0.000 0.000", "Ir 0.000 1.830 0.083", "Ir -1.585 -0.915 0.083", "Ir 1.585 -0.915 0.083", "Ir -1.357 0.783 -2.171", "Ir 1.357 0.783 -2.171", "Ir 0.000 -1.566 -2.171", "Ir -1.358 0.784 2.282", "Ir 1.358 0.784 2.282", "Ir 0.000 -1.568 2.282", "Ir 2.726 1.574 0.076", "Ir 0.000 -3.147 0.076", "Ir -2.726 1.574 0.076", "Ir 0.000 3.161 -2.204", "Ir -2.737 -1.580 -2.204", "Ir 2.737 -1.580 -2.204", "Ir 0.000 3.162 2.336", "Ir -2.738 -1.581 2.336", "Ir 2.738 -1.581 2.336", "Ir 2.748 -3.173 0.081", "Ir -1.374 3.966 0.081", "Ir 0.000 0.000 4.502", "Ir 0.000 1.568 -4.385", "Ir -1.358 -0.784 -4.385", "Ir 1.358 -0.784 -4.385", "Ir 2.711 3.137 -2.183", "Ir 4.072 0.779 -2.183", "Ir -1.361 -3.916 -2.183", "Ir 1.361 -3.916 -2.183", "Ir -4.072 0.779 -2.183"], "at_the_reference": ["He 0.000 0.000 0.000", "Ir 1.206 1.162 0.532", "Ir -0.403 -1.625 0.532", "Ir -1.815 1.048 0.520", "Ir 1.100 -0.635 -1.851", "Ir -1.692 -0.610 -1.759", "Ir -0.318 1.770 -1.759", "Ir -0.334 0.193 2.686", "Ir 2.378 -1.373 0.464", "Ir -3.050 -1.374 0.482", "Ir -0.335 3.328 0.482", "Ir 2.411 1.759 -1.757", "Ir -0.318 -2.968 -1.757", "Ir 2.392 0.184 2.714", "Ir 1.037 -2.164 2.714", "Ir 1.034 2.565 2.738", "Ir -1.704 -2.178 2.738", "Ir -3.034 1.752 -1.746", "Ir 3.790 0.962 0.479", "Ir 1.062 -3.764 0.479", "Ir -0.320 0.185 -3.967", "Ir -3.047 0.190 2.714", "Ir -1.688 2.544 2.714", "Ir 3.760 -0.599 -1.749", "Ir 2.398 -2.957 -1.749", "Ir -3.053 3.348 0.481", "Ir -3.030 -2.957 -1.752", "Ir 1.046 4.103 -1.752", "Ir 2.416 0.191 -3.984", "Ir 1.042 -2.188 -3.984"]}, "run_times": ["r²SCAN relaxation of the perfect crystal, in the DFT code (1 atoms): 14 s on 8 vCPUs (AMD EPYC).", "r²SCAN relaxation of a fault, with single points of it and of the perfect crystal, in the DFT code, in which at least one calculation stopped for want of memory (11 atoms): 489 s on 16 vCPUs (AMD EPYC).", "a search of a guest's sites and forms on the learned potential PET-MAD (132 atoms): 169 s on 16 vCPUs (AMD EPYC).", "r²SCAN runs of the wide cell without a guest, in the DFT code, 2 runs (132 atoms): 118 to 470 s each on 16 vCPUs (AMD EPYC).", "r²SCAN relaxation and single point of a guest at one site, in the DFT code, 5 runs (133 atoms): 2,951 to 4,369 s each on 16 vCPUs (AMD EPYC).", "PBEsol search for the perfect crystal's volume, in the DFT code (1 atoms): 5 s on 8 vCPUs (AMD EPYC).", "PBEsol single points on r²SCAN's structures, in the DFT code, 2 runs (133 atoms): 744 to 1,107 s each on 16 vCPUs (AMD EPYC, Intel Xeon).", "RPBE search for the perfect crystal's volume, in the DFT code (1 atoms): 4 s on 8 vCPUs (AMD EPYC).", "RPBE single points on r²SCAN's structures, in the DFT code, 2 runs (133 atoms): 741 to 1,100 s each on 16 vCPUs (AMD EPYC, Intel Xeon)."]}